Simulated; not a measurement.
{"reaction": "Rh(CH2CHCH2)3 + Si2H6 → RhH(CH2CHCH2)2 + CH2CHCH2SiH2SiH3", "what": "Exchange of ligands in the gas: CH2CHCH2 on Rh changes places with H on the Si of Si2H6.", "abbreviations": {"CH2CHCH2": "allyl"}, "about": "One reaction of two uncharged molecules in the gas. The first is a precursor for atomic layer or chemical vapour deposition, a fragment of one or the product of its earlier exchanges, and the other a co-reactant, etchant, by-product or radical that it may meet. Such reactions run where doses overlap, and are only analogues of those on a surface. The reaction was listed by rule, so the same pair may react faster in another way, and its molecules may never have been made. Each is taken as a monomer, though some, such as BH3 and many of Al's, dimerise. Formulas show which atoms are joined, and no multiple bonds.", "method": {"program": "PySCF 2.15.1, in Gaussian basis sets with density fitting. Elements beyond Kr have scalar-relativistic core potentials, and lighter ones no relativity.", "search": "The learned potential OrbMol-v2 searched each molecule's shapes, conformers and spins. It sought the path from random guesses with the bonds half made, and by drawing the free molecules together, and followed each saddle down on both sides. Isomers of one complex are taken to interconvert freely.", "structures": "The lowest few forms of each molecule and the lowest path's saddles were relaxed in ωB97X-D3(BJ), in def2-TZVP with def2-SVP on C and H. So were that path's intermediates, and the reactants' complex and the deepest one where the potential binds them by over 34 kJ/mol, in one whole spin. That functional also gave the harmonic vibrations (by finite differences), the dipoles, the Mayer bond orders and the Hirshfeld charges, whose free atoms are spherical, spin-restricted Hartree–Fock ones.", "energies": "Single points on those structures in def2-TZVPD, with no counterpoise correction. ωB97M-V is the main method, and each molecule has the spin that is lowest in it. Open shells are unrestricted, and so is a singlet saddle, pair's complex or molecule with a partly filled d shell, where ωB97X-D3(BJ) finds that lower. Those states were tested for stability only in that functional, from which the others start. The d⁰ molecules of Cr, Ru and Os were tested too, unless a doubt says otherwise, but are taken as open shells only where all four functionals prefer that by 8 kJ/mol or more, since exact exchange favours it. Other singlet molecules are restricted and untested. r²SCAN has no exact exchange, and usually puts barriers too low. Spin–orbit coupling is left out, but for the levels of free O, OH and halogen atoms, which are from separate first-order PBE0 runs in our DFT code.", "thermal_terms": "Ideal gases at 1 bar, of rigid rotors with unscaled harmonic vibrations, each in one conformer. The entropy of modes under about 100 cm⁻¹ is damped by Grimme's formula. All the methods share these terms.", "rates": "Transition-state theory from the free reactants over each saddle, with Eckart's tunnelling. That is in series with their meeting, as hard spheres 5 Å across, and with the products' parting, by detailed balance with such a meeting (or for a single product, with its falling apart at kT/h). They're forward rates, in the limit of high pressure, with any complex in a steady state. An error of 10 kJ/mol changes one eightfold at 300 °C. The shared entropies' error can be tenfold too, and isn't in the spread.", "starts": "The second search also started from like pairs' saddles."}, "known_errors": ["Against measurements on small molecules, ωB97M-V missed three of our five marks. Its reaction enthalpies are off by 7 kJ/mol on average (8%) in 27 cases with no transition metal, which passed, and by 20 (24%) in 14 with one, which missed. Its 16 rates of abstraction are off threefold on average, which passed. Its 12 other rates are off twentyfold, and their changes between like cases by 106%, which missed. The worst are its only two of transition metals: Ti(NMe2)4 with NH3 is ten million times too slow, for no known reason, and Fe(CO)4 with H2, which changes spin, 20,000 times too fast. Its 20 activation energies are off by 7 kJ/mol (42%), which missed. In that order CCSD(T), which lacks that Ti case, is off by 6%, 16%, elevenfold, eightfold and 21%. Four more cases have no calculated rate. Nearly all the rates are of silanes and germanes, and none is of Mo, W, Ru, Rh or Ir, nor of an exchange between centres, a silylation, an addition to an oxo or a transfer of O.", "In 47 random cases with a rate, most of them small, a separate search from other random starts gave one over ten times higher in 1 (2%), by 300,000 times, and over ten times lower in 2.", "DFT refines only the potential's lowest saddle for a stage, unless that fails. "], "molecules": {"Rh(CH2CHCH2)3": {"spin": "singlet", "reacting_bonds": ["Rh–C 2.13 Å, order 0.49; summed over that group's 3 donor atoms, 1.77"], "charges_e": ["Rh +0.39"], "dipole_D": 0.42, "symmetry_number": 1}, "Si2H6": {"spin": "singlet", "reacting_bonds": ["Si–H 1.49 Å, order 0.95"], "charges_e": ["Si +0.20"], "dipole_D": 0.0, "symmetry_number": 6}, "RhH(CH2CHCH2)2": {"spin": "singlet", "reacting_bonds": ["Rh–H 1.52 Å, order 0.86"], "charges_e": ["Rh +0.29"], "dipole_D": 0.35, "symmetry_number": 1}, "CH2CHCH2SiH2SiH3": {"spin": "singlet", "reacting_bonds": ["Si–C 1.89 Å, order 1.04"], "charges_e": ["Si +0.23"], "dipole_D": 0.81, "symmetry_number": 1}}, "reaction_enthalpy_at_298_K_kJ_mol": {"ωB97M-V": 23.7, "PW6B95-D3(BJ)": 26.5, "PBE0-D3(BJ)": 21.5, "r²SCAN-D4": 28.7, "range": "7.2 kJ/mol, 29% of their mean size", "signs": "agree"}, "of_which_zero_point_kJ_mol": -3.3, "reaction_entropy_at_298_K_J_mol_K": 45.1, "ωB97M-V_reaction_free_energy_at_1_bar_kJ_mol": {"100 °C": 7.4, "200 °C": 3.8, "300 °C": 0.3, "400 °C": -3.0}, "paths": [{"whole_spin": "singlet", "tries": 242, "path": "The lowest that one search found. A lower one may exist.", "another_search": "Those tries were in two searches, and the other's path is 0.5 powers of ten slower at 300 °C in ωB97M-V.", "stages": [{"saddle_between": "the reactants' complex and the products' complex, by descents on the potential, whose saddle is like this one", "imaginary_mode_cm-1": "120i", "enthalpy_over_the_free_reactants_at_298_K_kJ_mol": {"ωB97M-V": 85.8, "PW6B95-D3(BJ)": 81.8, "PBE0-D3(BJ)": 72.3, "r²SCAN-D4": 75.0, "range": "13.5 kJ/mol, 17% of their mean size", "signs": "agree"}, "of_which_zero_point_kJ_mol": 7.9, "entropy_at_298_K_J_mol_K": -175.9, "parting": ["Rh–C 2.12 Å, order 0.52; summed over that group's 3 donor atoms, 1.33", "Si–H 2.37 Å, order 0.10"], "forming": ["Rh–H 1.56 Å, order 0.76", "Si–C 2.06 Å, order 0.76"], "other_bonds_between_the_two": ["Rh–Si 2.60 Å, order 0.39"], "charge_on_the_first_reactants_atoms_e": 0.13, "structure_Å": "Rh 0.00 0.00 0.00; C -1.13 0.82 1.94; H -1.26 0.51 2.98; H -1.41 1.88 1.85; C -1.86 -0.08 1.01; H -2.69 0.31 0.41; C -1.47 -1.41 0.92; H -1.99 -2.08 0.23; H -0.91 -1.89 1.73; C 0.28 -1.43 -1.49; H 1.29 -1.37 -1.92; H 0.19 -2.41 -0.99; C -0.76 -1.32 -2.55; H -1.80 -1.49 -2.24; C -0.53 -1.01 -3.83; H -1.34 -0.93 -4.56; H 0.49 -0.82 -4.20; C -1.02 1.65 -1.35; H -1.89 2.21 -0.99; H -1.13 1.08 -2.27; C 0.24 2.00 -0.87; H 0.32 2.77 -0.09; C 1.38 1.18 -1.13; H 1.46 0.71 -2.12; H 2.34 1.49 -0.72; Si 3.08 1.09 1.75; H 3.22 2.44 1.14; H 3.71 0.09 0.85; H 3.84 1.13 3.03; Si 0.88 0.63 2.36; H 0.73 1.75 3.36; H 1.05 -0.97 0.63; H 0.91 -0.61 3.17"}], "lowest_complexes_found": [{"what": "the products' complex", "enthalpy_over_the_free_reactants_at_298_K_kJ_mol": {"ωB97M-V": -28.7, "PW6B95-D3(BJ)": -22.0, "PBE0-D3(BJ)": -35.0, "r²SCAN-D4": -30.3, "range": "13.0 kJ/mol, 45% of their mean size", "signs": "agree"}, "entropy_at_298_K_J_mol_K": -174.4, "parting": ["Rh–C 2.21 Å, order 0.55; summed over that group's 3 donor atoms, 1.09", "Si–H 2.60 Å, order 0.00"], "forming": ["Rh–H 1.56 Å, order 0.73", "Si–C 1.89 Å, order 1.04"], "charge_on_the_first_reactants_atoms_e": 0.07}]}], "rates": {"°C": [100, 200, 300, 400], "log10_rate_constant_cm3_per_molecule_and_s": {"ωB97M-V": [-27.7, -25.1, -23.4, -22.1], "PW6B95-D3(BJ)": [-27.1, -24.6, -23.0, -21.8], "PBE0-D3(BJ)": [-25.8, -23.6, -22.1, -21.1], "r²SCAN-D4": [-26.2, -23.9, -22.4, -21.3], "range": [1.9, 1.5, 1.3, 1.0]}, "ωB97M-V_log10_chance_per_collision": [-18.2, -15.6, -13.9, -12.8], "ωB97M-V_limited_at_300_°C_by": "a saddle", "ωB97M-V_tunnelling_factor_at_the_highest_saddle": [1.0, 1.0, 1.0, 1.0]}, "doubts": ["Some of these results are doubtful; see the notes after them."], "notes_on_the_results": {"doubts": ["On the potential the singlet saddle's descent towards the reactants stops in a strained form, about 37 kJ/mol over them. The way between the two wasn't sought, so the barrier may be higher."]}, "run_times": ["search over shapes, conformers and spins, with the learned potential OrbMol-v2 (25 atoms): 241 s on 16 vCPUs (AMD EPYC).", "ωB97X-D3(BJ) relaxations and vibrations, and single points in four functionals, in PySCF, 3 runs (15 to 25 atoms): 366 to 2,402 s each on 8 vCPUs (AMD EPYC).", "search over shapes, conformers and spins, with the learned potential OrbMol-v2, 3 runs (8 to 18 atoms): 16 to 71 s each on 4 vCPUs (Intel Xeon).", "ωB97X-D3(BJ) relaxations and vibrations, and single points in four functionals, in PySCF (8 atoms): 60 s on 4 vCPUs (AMD EPYC).", "search for a reaction's path, with the learned potential OrbMol-v2, 2 runs (33 atoms): 1,594 to 3,270 s each on 16 vCPUs (AMD EPYC, Intel Xeon).", "ωB97X-D3(BJ) saddle search and vibrations, and single points in four functionals, in PySCF, 2 runs (33 atoms): 3,468 to 4,636 s each on 16 vCPUs (AMD EPYC, Intel Xeon).", "ωB97X-D3(BJ) relaxation of a complex, its vibrations, and single points in four functionals, in PySCF, 2 runs (33 atoms): 3,920 to 4,975 s each on 16 vCPUs (AMD EPYC, Intel Xeon)."]}